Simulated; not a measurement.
{"formula": "Sc3HfIr12", "space_group": "P4/mmm", "property": "orbital make-up of the electronic states", "method": {"name": "r²SCAN, with Löwdin's projections of the states", "program": "our DFT code", "known_error": "In our tests on 61 crystals, our DFT code and VASP agreed within 0.05 eV on a centre and 1 point on a share nine times in ten, but another choice of orbitals often changes a share by 10 to 60% of itself, and typically moves a centre by 0.1 eV, or by 0.3 for an early metal's d and 0.7 for a metal's p."}, "notes": ["Our DFT code projects the states on free atoms' orbitals, made orthogonal by Löwdin's method, and our own script averages over energy, so counts and shares are approximate.", "A shell's centre is the mean energy of the middle 80% of its filled states, over all its element's atoms, and its marks are the means around their 10% and 90% points. Its count includes its share of the bonds, so a formally empty shell has one too.", "Energies are from the Fermi level, and states are counted down to −12 eV, or −17 for Sc 3d and Hf 5d. A shell may have gaps between its marks, so its centre is a mean and needn't be a level. Weight in a distant band can pull a mark far out, and the centre too.", "Densities of states are of both spins, and are converged to about 5%, except beside narrow peaks and in dips. Those at the Fermi level are averaged over about 0.1 eV, so beside a steep edge they take in its tail.", "The rest of the states lies in shells that aren't named, such as most elements' outer s, or in no orbital, as between the atoms. Most metals' empty p shells aren't projected on, so their neighbours' counts and shares take in part of that weight.", "The d shell of Sc is wide enough to take in part of the neighbours' states, so its weight in the filled states and at the Fermi level can be too high.", "These states are calculated without spin–orbit coupling, which would split Hf 5d and Ir 5d."], "values": {"filled_shells": {"Sc 3d": {"electrons_per_atom": 2.0, "centre_eV": -2.79, "lower_mark_eV": -5.6, "upper_mark_eV": -0.5}, "Hf 5d": {"electrons_per_atom": 3.1, "centre_eV": -3.44, "lower_mark_eV": -6.0, "upper_mark_eV": -0.7}, "Ir 5d": {"electrons_per_atom": 7.9, "centre_eV": -2.98, "lower_mark_eV": -5.4, "upper_mark_eV": -0.7}}, "states_at_the_fermi_level_per_eV_per_atom": 1.05, "mean_states_per_eV_per_atom_in_ranges_from_the_fermi_level": {"−1.5 to 0 eV": 1.14, "−0.3 to 0 eV": 1.0, "0 to 0.3 eV": 0.82, "0 to 1.5 eV": 0.51}, "shares_at_the_fermi_level_percent": {"Ir 5d": 68, "Sc 3d": 11, "Hf 5d": 3, "the rest": 18}, "states_at_the_fermi_level_per_eV_per_atom_of_its_element": {"Sc 3d": 0.6, "Hf 5d": 0.52, "Ir 5d": 0.96}}, "structure": {"cell": {"a": 3.926, "c": 15.691}, "sites": [["Sc", "1a", 0, 0, 0], ["Sc", "2g", 0, 0, 0.2496], ["Hf", "1b", 0, 0, 0.5], ["Ir", "1c", 0.5, 0.5, 0], ["Ir", "1d", 0.5, 0.5, 0.5], ["Ir", "2h", 0.5, 0.5, 0.249], ["Ir", "4i", 0, 0.5, 0.1247], ["Ir", "4i", 0, 0.5, 0.3745]], "relaxed_in": "r²SCAN", "starting_structure": "a guess, made by putting other elements into another crystal's structure, and relaxing or resizing it with learned potentials"}, "ground_state": {"method": "r²SCAN", "program": "our DFT code", "energy_above_hull_meV_per_atom": 9, "magnetic_order": "none"}, "notes_on_the_results": {"notes": ["Within 1.5 eV of the Fermi level the density of states, per eV and atom and averaged over about 0.1 eV, is highest (1.62) at −0.90 eV. Within 1.5 eV of the Fermi level it is lowest (0.35) at +0.95 eV."]}, "run_times": {"this_property": ["Our DFT code, r²SCAN single point with density of states (16 atoms, 243 k-points, 1,445-point k-mesh for the density of states): 25 s on 16 vCPUs (AMD EPYC)."]}}